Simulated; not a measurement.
{"formula": "HfPd5Sn", "space_group": "P4/mmm", "property": "Bader charges", "method": {"name": "r²SCAN, with Bader's analysis of the density", "program": "our DFT code", "known_error": "In our tests on over 100 crystals, our DFT code's and VASP's mean charges of an element differed by 0.01 e in the median, and by about 0.3 e at most, in perchlorates, where our DFT code's match a calculation with all the electrons."}, "notes": ["A Bader charge is not an oxidation state: in a salt it's usually smaller, and in an alloy it also counts how the atoms share the space.", "Our own script averages the atoms' charges, and gives any maximum of the density on a bond between two like atoms of a non-metal or metalloid to those atoms.", "Electrons between the atoms, as in an electride, count as an atom's unless the density has a maximum there.", "The values leave out spin–orbit coupling."], "values": {"mean_charges_e": {"Hf": 1.86, "Pd": -0.51, "Sn": 0.66}, "mean_basin_volumes_Å3": {"Hf": 12.4, "Pd": 18.0, "Sn": 18.1}}, "structure": {"cell": {"a": 4.039, "c": 7.383}, "sites": [["Hf", "1a", 0, 0, 0], ["Pd", "1c", 0.5, 0.5, 0], ["Pd", "4i", 0, 0.5, 0.2607], ["Sn", "1d", 0.5, 0.5, 0.5]], "relaxed_in": "r²SCAN", "starting_structure": "a guess, made by putting other elements into a known structure and scaling its cell"}, "ground_state": {"method": "r²SCAN", "program": "our DFT code", "energy_above_hull_meV_per_atom": 24, "magnetic_order": "none"}, "run_times": {"this_property": ["Our DFT code, r²SCAN single point with Bader charges (7 atoms, 720 k-points): 16 s on 4 vCPUs (AMD EPYC)."]}}